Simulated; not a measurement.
{"material": "Im-3m Nb(110) on I4/m CsAgO(101)", "family": "metals on semiconductors and insulators", "design": {"substrate": "CsAgO", "film": "Nb", "fit": 1}, "method": "One abrupt interface between two stoichiometric slabs in vacuum, at 0 K, with the film strained to the substrate. Indices are on the axes of each space group's standard setting. Each crystal was relaxed beforehand in r²SCAN+rVV10 in VASP. The learned potential PET-MAD ranked its faces and endings, and with D3 chose the arrangement, and but for magnetic metals and some other magnets set the film's thinning and inner displacements and each slab's far face, which DFT holds as they are. r²SCAN+rVV10 in our DFT code (PAW, 480 eV, dipole correction) relaxed up to 6 Å on each side of the interface, and the same atoms of each slab alone, for up to three pairs of endings. The values are those of the pair with the highest work of separation less the cost of its two cuts, which is the potential's less what the bare slabs gain in DFT. Band edges are those of the unstrained bulk crystals in HSE06, plus any spin–orbit shift from r²SCAN in VASP, lined up by the atoms' potentials in each slab's middle, and followed to the interface along any field there.", "check_against_measurements": {"summary": "The barriers were compared with published measurements on 249 pairs, whatever face was measured and with a pair's two barriers related by its measured gap, and were 0.45 eV off for electrons and 0.53 for holes (root mean square), with the largest misses on wide gaps. Their differences between two substrates under one metal beat predicting none, though for electrons only narrowly without the gaps of over 5 eV, but those between two metals on one substrate didn't: they were 0.44 eV off against 0.38, though 70% of those measured at 0.2 eV or more had the right sign. The works were compared with those of 62 pairs, mostly from liquid drops on ceramics or glass and then raised by 28% (the median by which the solid metals' calculated surface energies exceed their liquids' measured surface tensions), and were 0.76 J/m² too high on average, most of all on nitrides, SiC and diamond, and their differences were worse than predicting none (1.04 against 0.54 J/m²). The dipole is unchecked. Where two metals' barriers were calculated to differ by 0.65 eV or more, the measured difference was typically a third of that, so a ranking of metals is the calculation's, and may not hold in real contacts. The 25 electron barriers that were calculated at 0.6 eV or less, with 1.5 eV or more for holes, were 0.5 eV too low on average. About a fifth of the library was added after this comparison: most of its magnets, ordered alloys and semimetals, every crystal of over 24 atoms, and those with Pr, Nd or a noble gas. Eleven electron barriers with those metals, seven of them Cr's, were then 0.77 eV off, or 0.43 without Cr on BN, which was 2.2 eV too low. Three more were stopped unfinished.", "properties": {"electron barrier": {"bar": "missed, with an error in a change of substrate of 0.63 eV, against a bar of 0.40 and 1.31 for predicting no change", "least_change_taken_as_resolved": "0.65 eV"}, "hole barrier": {"bar": "missed, with an error in a change of substrate of 0.80 eV, against a bar of 0.40 and 1.71 for predicting no change", "least_change_taken_as_resolved": "0.8 eV"}}, "failed": {"a barrier's change between two metals on one substrate": "an error of 0.44 eV, against a bar of 0.40 and 0.38 for predicting no change", "work of separation": "an error in a change of 1.04 J/m², against a bar of 0.45 and 0.54 for predicting no change"}}, "known_limit": "Against measurements of liquid metals on crystals with a gap, this method's works of separation did worse than predicting no change. They are those of ideal, clean faces, and can be many times the measured ones, above all on diamond, SiC and nitrides. Our DFT code often warns that a k-mesh, which is shifted off Γ, lacks the crystal's symmetry. For 107 bulk crystals with that warning, the HSE06 gaps were within 0.1 eV of VASP's. Its effect on the slabs is untested.", "warnings": ["Nothing tests how far the two crystals would react in time, or whether this interface could be grown. Other faces, endings or oxygen contents can give very different values."], "caution": "Some of these results are doubtful; see the notes after them.", "substrate": {"formula": "CsAgO", "space_group": "I4/m", "lattice_lengths_A": [10.12, 10.12, 6.149], "face": "(101)", "cells_in_the_ending": 1, "outer_planes_before_relaxing": "Cs, O at 1.1 Å, CsAg₂ at 1.8 Å, O₂ at 2.6 Å (the cut goes through a plane of Cs₂, and leaves it partly filled, with Cs)", "on_the_relaxed_bare_face": "each element's outermost atom lies at a depth of 0.0 Å for Cs, 1.1 Å for O and 1.7 Å for Ag", "hse06_gap_eV": 2.73, "r2scan_rvv10_gap_without_spin_orbit_coupling_eV": 1.8, "spin_orbit_coupling_included": true, "bare_ionisation_energy_eV": 3.46, "bare_electron_affinity_eV": 0.73}, "film": {"formula": "Nb", "space_group": "Im-3m", "lattice_lengths_A": [3.294, 3.294, 3.294], "face": "(110)", "cells_in_the_ending": 1, "outer_planes_before_relaxing": "Nb, Nb at 2.3 Å", "note": "The lattice lengths are the unstrained crystal's, and the bare levels the strained film's.", "bare_work_function_eV": 4.71}, "fit": "16 cells of Nb(110) on 2 of CsAgO(101), with [1-1-2] along [1-1-1], in 119.8 Å² and 176 atoms; the film is strained by +1.2% and −3.5% in the plane and +1.9% along its normal", "values": {"electron_barrier_eV": 0.54, "hole_barrier_eV": 2.2, "work_of_separation_J_per_m2": 2.0, "shortest_distance_across_A": 2.02, "interface_dipole_eV": 3.45}, "standard_errors": {"work_of_separation_J_per_m2": 0.01, "electron_barrier_eV": 0.01, "hole_barrier_eV": 0.01, "interface_dipole_eV": 0.01, "shortest_distance_across_A": 0.01}, "definitions": {"electron_barrier_eV": "The substrate's conduction edge less the Fermi level.", "hole_barrier_eV": "The Fermi level less the substrate's valence edge.", "work_of_separation_J_per_m2": "The energy to part the interface into two relaxed slabs, with the film still strained.", "shortest_distance_across_A": "The shortest distance between an atom of the substrate and one of the film.", "interface_dipole_eV": "How far joining raises the film's levels against the substrate's, from where a common vacuum level puts them.", "standard_errors": "Rough allowances for tied endings, a field in a slab, charge in r²SCAN's bands or a semimetal's gap on the k-mesh. They aren't statistical, and leave out the method's own error."}, "search": ["the learned potential PET-MAD, with D3's dispersion, relaxed 32 placings of 2 pairs of endings, and has a work of separation of 1.95 J/m² for this one", "CsAgO ends, before relaxing and in one cell of its face, in Cs, O at 1.1 Å, CsAg₂ at 1.8 Å, O₂ at 2.6 Å (the cut goes through a plane of Cs₂, and leaves it partly filled, with Cs)"], "other_endings": ["in the same DFT with CsAgO ending in another arrangement of the same planes, which ranks 0.02 J/m² behind: electron barrier 0.56 eV, hole barrier 2.17 eV, dipole +3.42 eV and work of separation 1.98 J/m², with a bare ionisation energy of 3.46 eV for CsAgO and Nb–O nearest across (its joined cell's furthest atom, of Cs, moved 3.96 Å; less sure, for a rearranged joined cell and the start of a reaction or of mixing)", "another pair of endings ties with the first, in this ranking or in the potential's alone, so its values could have come first"], "bonding": "shortest distance across 2.02 Å (Nb–O, the film's atom first); contacts within 1.17 times their covalent radii and 0.7 Å of both atoms' shortest: Nb–O 5.0 per nm² at 2.02–2.20 Å, Nb–Ag 7.5 per nm² at 2.78–3.23 Å, Nb–Cs 1.7 per nm² at 3.58–3.73 Å", "structure": {"cell_A": [[7.789, 0.0, 0.0], [2.427, 15.387, 0.0], [0.0, 0.0, 46.08]], "symbols": "Cs O Cs Ag Ag O O Ag Ag Cs O Cs Cs O Cs Ag Ag O O Ag Ag Cs O Cs Cs O Cs Ag Ag O O Ag Ag Cs O Cs Cs O Cs Ag Ag O O Ag Ag Cs O Cs Cs O Cs Ag Ag O O Ag Ag Cs O Cs Cs O Cs Ag Ag O O Ag Ag Cs O Cs Cs O Cs Ag Ag O O Ag Ag Cs O Cs Cs O Cs Ag Ag O O Ag Ag Cs O Cs Nb Nb Nb Nb Nb Nb Nb Nb Nb Nb Nb Nb Nb Nb Nb Nb Nb Nb Nb Nb Nb Nb Nb Nb Nb Nb Nb Nb Nb Nb Nb Nb Nb Nb Nb Nb Nb Nb Nb Nb Nb Nb Nb Nb Nb Nb Nb Nb Nb Nb Nb Nb Nb Nb Nb Nb Nb Nb Nb Nb Nb Nb Nb Nb Nb Nb Nb Nb Nb Nb Nb Nb Nb Nb Nb Nb Nb Nb Nb Nb", "substrate_atoms": 96, "positions_from_the_learned_potential_A": [[4.31, 5.48, 6.94], [6.62, 5.73, 8.17], [2.63, 2.25, 8.65], [6.59, 7.63, 8.88], [8.55, 5.42, 8.73], [5.31, 1.82, 9.68], [2.7, 5.09, 9.37], [7.23, 1.5, 10.34], [2.63, 6.97, 10.23], [5.39, 4.53, 10.65], [1.36, 1.16, 11.03], [4.07, 0.83, 12.25], [1.53, 3.9, 12.17], [4.2, 3.57, 13.35], [0.26, 0.23, 13.81], [4.18, 5.48, 14.1], [6.08, 3.28, 14.1], [4.18, 7.38, 14.84], [7.96, 2.99, 14.86], [6.06, 7.09, 15.6], [7.95, 4.9, 15.61], [2.87, 2.45, 15.89], [7.94, 6.8, 16.35], [2.86, 6.47, 17.47], [6.85, 1.83, 17.48], [1.77, 1.5, 18.6], [6.84, 5.85, 19.07], [1.76, 3.4, 19.35], [3.65, 1.2, 19.36], [1.75, 5.31, 20.1], [5.53, 0.92, 20.11], [3.63, 5.02, 20.86], [5.52, 2.82, 20.86], [0.44, 0.37, 21.14], [5.51, 4.73, 21.61], [8.27, 4.34, 22.71], [5.73, 7.42, 22.72], [8.48, 7.07, 23.86], [4.61, 3.84, 24.16], [6.88, 1.26, 24.66], [2.53, 6.67, 24.66], [7.08, 3.13, 25.41], [4.36, 6.33, 25.49], [6.38, 2.82, 27.45], [4.27, 14.2, 27.59], [7.32, 5.98, 26.32], [1.93, 2.26, 28.71], [2.09, 2.06, 26.01], [5.53, 13.17, 6.94], [7.84, 13.43, 8.17], [3.84, 9.95, 8.65], [7.8, 15.33, 8.88], [9.76, 13.11, 8.73], [6.53, 9.51, 9.68], [3.91, 12.78, 9.37], [8.45, 9.19, 10.34], [3.85, 14.66, 10.23], [6.61, 12.23, 10.65], [2.57, 8.86, 11.03], [5.28, 8.53, 12.25], [2.74, 11.59, 12.17], [5.41, 11.26, 13.35], [1.48, 7.93, 13.81], [5.4, 13.17, 14.1], [7.29, 10.97, 14.1], [5.4, 15.07, 14.84], [9.17, 10.69, 14.86], [7.28, 14.79, 15.6], [9.17, 12.59, 15.61], [4.08, 10.14, 15.89], [9.16, 14.49, 16.35], [4.08, 14.16, 17.47], [8.06, 9.52, 17.48], [2.98, 9.19, 18.6], [8.05, 13.55, 19.07], [2.97, 11.1, 19.35], [4.86, 8.9, 19.36], [2.97, 13.0, 20.1], [6.74, 8.61, 20.11], [4.85, 12.71, 20.86], [6.74, 10.51, 20.86], [1.66, 8.06, 21.14], [6.73, 12.42, 21.61], [9.42, 12.01, 22.8], [6.71, 15.17, 22.68], [9.26, 14.74, 23.89], [5.71, 11.78, 24.28], [8.37, 8.96, 24.69], [3.33, 14.46, 24.73], [8.17, 10.82, 25.45], [5.15, 14.32, 25.59], [8.31, 10.01, 27.46], [3.99, 5.6, 27.51], [7.99, 13.72, 26.42], [3.62, 10.64, 28.63], [4.16, 9.11, 26.26], [2.77, 0.63, 39.14], [6.51, 15.05, 36.88], [2.77, 0.62, 34.51], [6.51, 15.07, 32.17], [2.77, 0.72, 29.78], [5.23, 13.13, 39.14], [6.54, 12.17, 36.88], [5.23, 13.13, 34.51], [6.54, 12.16, 32.18], [5.34, 13.16, 29.93], [5.26, 10.25, 39.14], [6.57, 9.28, 36.88], [5.26, 10.24, 34.51], [6.55, 9.27, 32.16], [5.22, 10.24, 29.82], [5.29, 7.36, 39.14], [6.6, 6.4, 36.88], [5.29, 7.36, 34.51], [6.58, 6.39, 32.14], [5.24, 7.33, 29.89], [5.32, 4.48, 39.14], [6.63, 3.51, 36.88], [5.33, 4.47, 34.51], [6.64, 3.5, 32.14], [5.43, 4.41, 29.72], [5.36, 1.59, 39.14], [6.67, 0.63, 36.88], [5.36, 1.59, 34.51], [6.68, 0.64, 32.15], [5.37, 1.56, 29.83], [7.82, 14.09, 39.14], [9.13, 13.13, 36.88], [7.82, 14.09, 34.51], [9.15, 13.13, 32.14], [7.83, 14.12, 29.92], [7.85, 11.21, 39.14], [9.16, 10.24, 36.88], [7.85, 11.2, 34.51], [9.14, 10.24, 32.1], [7.82, 11.27, 29.89], [7.88, 8.32, 39.14], [1.4, 7.36, 36.88], [7.88, 8.32, 34.51], [1.37, 7.38, 32.13], [7.74, 8.38, 29.77], [7.91, 5.44, 39.14], [1.43, 4.47, 36.88], [7.91, 5.43, 34.51], [1.44, 4.48, 32.12], [7.87, 5.44, 29.94], [7.94, 2.55, 39.14], [1.46, 1.59, 36.88], [7.94, 2.55, 34.51], [1.48, 1.59, 32.12], [7.99, 2.51, 29.79], [2.61, 15.05, 39.14], [3.92, 14.09, 36.88], [2.61, 15.05, 34.51], [3.93, 14.09, 32.09], [2.58, 15.0, 29.83], [2.64, 12.17, 39.14], [3.95, 11.21, 36.88], [2.65, 12.16, 34.51], [3.93, 11.19, 32.1], [2.67, 12.13, 29.7], [2.68, 9.28, 39.14], [3.99, 8.32, 36.88], [2.68, 9.28, 34.51], [3.96, 8.33, 32.12], [2.5, 9.2, 29.76], [2.71, 6.4, 39.14], [4.02, 5.44, 36.88], [2.71, 6.39, 34.51], [4.01, 5.45, 32.12], [2.62, 6.5, 29.78], [2.74, 3.51, 39.14], [4.05, 2.55, 36.88], [2.74, 3.51, 34.51], [4.05, 2.57, 32.09], [2.87, 3.76, 29.76]], "relaxed_positions_A": [[4.31, 5.48, 6.94], [6.62, 5.73, 8.17], [2.63, 2.25, 8.65], [6.59, 7.63, 8.88], [8.55, 5.42, 8.73], [5.31, 1.82, 9.68], [2.7, 5.09, 9.37], [7.23, 1.5, 10.34], [2.63, 6.97, 10.23], [5.39, 4.53, 10.65], [1.36, 1.16, 11.03], [4.07, 0.83, 12.25], [1.53, 3.9, 12.17], [4.2, 3.57, 13.35], [0.26, 0.23, 13.81], [4.18, 5.48, 14.1], [6.08, 3.28, 14.1], [4.18, 7.38, 14.84], [7.96, 2.99, 14.86], [6.06, 7.09, 15.6], [7.95, 4.9, 15.61], [2.87, 2.45, 15.89], [7.94, 6.8, 16.35], [2.86, 6.47, 17.47], [6.85, 1.83, 17.48], [1.77, 1.5, 18.6], [6.84, 5.85, 19.07], [1.76, 3.4, 19.35], [3.65, 1.2, 19.36], [1.75, 5.31, 20.1], [5.53, 0.92, 20.11], [3.63, 5.02, 20.86], [5.52, 2.82, 20.86], [0.44, 0.37, 21.14], [5.51, 4.73, 21.61], [8.26, 4.35, 22.74], [5.71, 7.43, 22.76], [8.51, 7.09, 23.75], [4.62, 3.84, 24.2], [6.93, 1.3, 24.6], [2.54, 6.68, 24.59], [7.11, 3.17, 25.37], [4.36, 6.34, 25.43], [6.4, 2.93, 27.44], [4.32, 14.18, 27.5], [7.31, 6.03, 26.24], [1.88, 2.16, 28.69], [2.1, 2.09, 26.03], [5.53, 13.17, 6.94], [7.84, 13.43, 8.17], [3.84, 9.95, 8.65], [7.8, 15.33, 8.88], [9.76, 13.11, 8.73], [6.53, 9.51, 9.68], [3.91, 12.78, 9.37], [8.45, 9.19, 10.34], [3.85, 14.66, 10.23], [6.61, 12.23, 10.65], [2.57, 8.86, 11.03], [5.28, 8.53, 12.25], [2.74, 11.59, 12.17], [5.41, 11.26, 13.35], [1.48, 7.93, 13.81], [5.4, 13.17, 14.1], [7.29, 10.97, 14.1], [5.4, 15.07, 14.84], [9.17, 10.69, 14.86], [7.28, 14.79, 15.6], [9.17, 12.59, 15.61], [4.08, 10.14, 15.89], [9.16, 14.49, 16.35], [4.08, 14.16, 17.47], [8.06, 9.52, 17.48], [2.98, 9.19, 18.6], [8.05, 13.55, 19.07], [2.97, 11.1, 19.35], [4.86, 8.9, 19.36], [2.97, 13.0, 20.1], [6.74, 8.61, 20.11], [4.85, 12.71, 20.86], [6.74, 10.51, 20.86], [1.66, 8.06, 21.14], [6.73, 12.42, 21.61], [9.42, 12.05, 22.81], [6.71, 15.17, 22.74], [9.32, 14.8, 23.78], [5.73, 11.72, 24.33], [8.41, 8.97, 24.6], [3.38, 14.5, 24.64], [8.24, 10.81, 25.39], [5.19, 14.32, 25.49], [8.34, 10.02, 27.42], [3.98, 5.6, 27.47], [8.04, 13.74, 26.34], [3.68, 10.7, 28.62], [4.12, 9.11, 26.31], [2.76, 0.64, 39.12], [6.5, 15.06, 36.85], [2.77, 0.63, 34.48], [6.52, 15.07, 32.15], [2.81, 0.72, 29.8], [5.22, 13.14, 39.12], [6.53, 12.18, 36.85], [5.22, 13.13, 34.48], [6.54, 12.17, 32.19], [5.33, 13.17, 29.88], [5.25, 10.25, 39.12], [6.56, 9.29, 36.85], [5.26, 10.25, 34.48], [6.55, 9.28, 32.16], [5.23, 10.26, 29.85], [5.29, 7.37, 39.12], [6.6, 6.41, 36.85], [5.29, 7.36, 34.48], [6.59, 6.39, 32.14], [5.26, 7.36, 29.85], [5.32, 4.48, 39.12], [6.63, 3.52, 36.85], [5.32, 4.48, 34.48], [6.65, 3.51, 32.16], [5.43, 4.49, 29.73], [5.35, 1.6, 39.12], [6.66, 0.64, 36.85], [5.35, 1.59, 34.48], [6.68, 0.64, 32.14], [5.39, 1.59, 29.83], [7.81, 14.1, 39.12], [9.12, 13.14, 36.85], [7.81, 14.1, 34.48], [9.13, 13.14, 32.12], [7.83, 14.12, 29.89], [7.84, 11.22, 39.12], [9.15, 10.25, 36.85], [7.84, 11.21, 34.48], [9.12, 10.23, 32.11], [7.82, 11.26, 29.87], [7.87, 8.33, 39.12], [1.39, 7.37, 36.85], [7.87, 8.33, 34.48], [1.36, 7.38, 32.12], [7.74, 8.31, 29.78], [7.9, 5.45, 39.12], [1.42, 4.48, 36.85], [7.91, 5.44, 34.48], [1.45, 4.49, 32.09], [7.9, 5.4, 29.87], [7.93, 2.56, 39.12], [1.46, 1.6, 36.85], [7.94, 2.56, 34.48], [1.49, 1.6, 32.13], [7.99, 2.51, 29.81], [2.61, 15.06, 39.12], [3.92, 14.1, 36.85], [2.61, 15.06, 34.48], [3.93, 14.1, 32.07], [2.58, 14.98, 29.78], [2.64, 12.18, 39.12], [3.95, 11.21, 36.85], [2.64, 12.17, 34.48], [3.92, 11.2, 32.11], [2.66, 12.12, 29.72], [2.67, 9.29, 39.12], [3.98, 8.33, 36.85], [2.67, 9.29, 34.48], [3.94, 8.32, 32.11], [2.5, 9.24, 29.75], [2.7, 6.41, 39.12], [4.01, 5.44, 36.85], [2.7, 6.4, 34.48], [4.02, 5.45, 32.1], [2.66, 6.49, 29.78], [2.73, 3.52, 39.12], [4.04, 2.56, 36.85], [2.73, 3.52, 34.48], [4.06, 2.59, 32.1], [2.89, 3.71, 29.72]], "largest_force_eV_per_A": 0.044}, "notes_on_the_results": {"warnings": ["CsAgO's bare levels, and so the dipole, are those of its partly filled plane, and may be far from a real surface's. So may the line-up, where the crystals hardly bond.", "The joined cell has rearranged, moving an atom of Cs in CsAgO by 4.2 Å, and another search could end elsewhere.", "The crystals have begun to react or mix, and the values include that. These atoms have lost at least half of their shortest bonds to their own crystal, and are bonded to the other: 4 Ag of CsAgO (from O to Nb) and 2 O of CsAgO (from Ag to Nb)."]}, "run_times": ["structure search with the learned potential PET-MAD and D3 (176 atoms): 425 s on 16 vCPUs (AMD EPYC).", "r²SCAN+rVV10 potentials and edges of a bulk crystal in our DFT code (12 atoms): 8 s on 16 vCPUs (AMD EPYC).", "HSE06 band edges of a bulk crystal in our DFT code (12 atoms): 19 s on 16 vCPUs (AMD EPYC).", "r²SCAN+rVV10 relaxation of a slab in our DFT code, 5 runs (80 to 176 atoms): 109 to 1,124 s each on 16 vCPUs (AMD EPYC, Intel Xeon).", "r²SCAN+rVV10 single point of a slab in our DFT code, 5 runs (80 to 176 atoms): 50 to 675 s each on 16 vCPUs (AMD EPYC, Intel Xeon)."]}